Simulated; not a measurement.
{"formula": "Sr4Ag9In13", "space_group": "P-6m2", "property": "orbital make-up of the electronic states", "method": {"name": "r²SCAN, with Löwdin's projections of the states", "program": "our DFT code", "known_error": "In our tests on 61 crystals, our DFT code and VASP agreed within 0.05 eV on a centre and 1 point on a share nine times in ten, but another choice of orbitals often changes a share by 10 to 60% of itself, and typically moves a centre by 0.1 eV, or by 0.3 for an early metal's d and 0.7 for a metal's p."}, "notes": ["Our DFT code projects the states on free atoms' orbitals, made orthogonal by Löwdin's method, and our own script averages over energy, so counts and shares are approximate.", "A shell's centre is the mean energy of the middle 80% of its filled states, over all its element's atoms, and its marks are the means around their 10% and 90% points. Its count includes its share of the bonds, so a formally empty shell has one too.", "Energies are from the Fermi level, and states are counted down to −12 eV, or −17 for In 5s and In 5p. A shell may have gaps between its marks, so its centre is a mean and needn't be a level. Weight in a distant band can pull a mark far out, and the centre too.", "Densities of states are of both spins, and are converged to about 5%, except beside narrow peaks and in dips. Those at the Fermi level are averaged over about 0.1 eV, so beside a steep edge they take in its tail.", "The rest of the states lies in shells that aren't named, such as most elements' outer s, or in no orbital, as between the atoms. Most metals' empty p shells aren't projected on, so their neighbours' counts and shares take in part of that weight.", "The empty d shell of Sr is projected on for the shares, and not for the counts.", "The d shell of Sr is wide enough to take in part of the neighbours' states, so its weight at the Fermi level can be too high.", "These states are calculated without spin–orbit coupling, which would split In 5p."], "structure": {"cell": {"a": 12.782, "c": 4.525}, "sites": [["Sr", "1a", 0, 0, 0], ["Sr", "3k", 0.4621, 0.5379, 0.5], ["Ag", "3j", 0.2119, 0.7881, 0], ["Ag", "3j", 0.5851, 0.4149, 0], ["Ag", "3k", 0.8818, 0.1182, 0.5], ["In", "1c", "1/3", "2/3", 0], ["In", "3k", 0.1345, 0.8655, 0.5], ["In", "3k", 0.7511, 0.2489, 0.5], ["In", "6l", 0.3254, 0.0419, 0]], "relaxed_in": "r²SCAN", "starting_structure": "a guess, made by putting other elements into another crystal's structure, and relaxing or resizing it with learned potentials"}, "values": {"filled_shells": {"Ag 4d": {"electrons_per_atom": 9.8, "centre_eV": -5.24, "lower_mark_eV": -5.9, "upper_mark_eV": -4.5}, "In 5s": {"electrons_per_atom": 1.3, "centre_eV": -5.4, "lower_mark_eV": -8.2, "upper_mark_eV": -1.4}, "In 5p": {"electrons_per_atom": 2.4, "centre_eV": -2.73, "lower_mark_eV": -6.7, "upper_mark_eV": -0.4}}, "states_at_the_fermi_level_per_eV_per_atom": 0.42, "mean_states_per_eV_per_atom_in_ranges_from_the_fermi_level": {"−1.5 to 0 eV": 0.42, "−0.3 to 0 eV": 0.42, "0 to 0.3 eV": 0.38, "0 to 1.5 eV": 0.32}, "shares_at_the_fermi_level_percent": {"In 5p": 59, "Sr 4d": 18, "In 5s": 9, "Ag 4d": 5, "the rest": 9}, "states_at_the_fermi_level_per_eV_per_atom_of_its_element": {"Sr 4d": 0.49, "Ag 4d": 0.062, "In 5s": 0.077, "In 5p": 0.49}}, "ground_state": {"method": "r²SCAN", "program": "our DFT code", "energy_above_hull_meV_per_atom": 21, "magnetic_order": "none"}, "notes_on_the_results": {"notes": ["Within 1.5 eV of the Fermi level the density of states, per eV and atom and averaged over about 0.1 eV, is highest (0.47) at −0.40 eV. Within 1.5 eV of the Fermi level it is lowest (0.25) at +0.75 eV."]}, "run_times": {"this_property": ["Our DFT code, r²SCAN single point with density of states, 2 runs (26 atoms, 128 k-points, 540-point k-mesh for the density of states): 4.6 to 5.9 min each on 16 vCPUs (Intel Xeon).", "Of these, the runs added for the analysis of the shells (methods run: r²SCAN) used 95 vCPU-minutes.", "Of these, the runs added for the analysis of the Fermi level (methods run: r²SCAN) used 74 vCPU-minutes.", "A calculation may also rest on runs that weren't added for it."]}}